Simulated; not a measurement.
{"what": "One Kr atom of 25 eV hits Si(100)-(2×1), with one H on each dimer atom, along the normal, as an ion from a plasma would", "aimed_at": "a point 0.1 Å from the highest Si atom", "series": "Other records change one of the energy, the projectile, the angle, the aim and the surface.", "method": "Born–Oppenheimer dynamics on r²SCAN forces from plane-wave PAW DFT in VASP, at a cutoff of 400 eV, with the PAW files Si_GW, H_GW and Kr_GW, the Γ point, Gaussian smearing of 0.08 eV and no dipole correction. Our script moved the atoms by velocity Verlet, with a varying time step. The slab was relaxed in r²SCAN, to forces of 0.04 eV/Å, and starts at rest, with no thermal or zero-point motion. The Kr arrives as a neutral atom with 25 eV far from the surface, and stands for an ion that has been neutralised on its way in. The atoms at the slab's back are on weak springs, with friction and a mass of at least 16 daltons, so that they take up the shock as a deep solid would. Atoms over 6.1 Å to the side of the first contact have a weaker friction, which takes up what would have spread sideways, unless the projectile has touched them or they're off their sites. Spin-polarised states are tried as atoms come loose. They're also tried every 70 steps while a bond is broken. From 277 fs on, up to 32 more trials come every four steps while a recoil of B, C, N, O, S, Se, Mo or W that has been torn from its bonds has no moment, or has come back with a high spin (when a lower one is tried), and up to 20 of them every ten steps while a bond is broken and there's no spin. A torn recoil counts as loose. If a trial's state is lower, and the atom or group that gains the moment is loose, that gets the difference back as motion, having been pulled back by too high a state. Otherwise the difference is lost. Whatever comes clear of the slab is taken out of the cell, and its energy is corrected for the rest of its way by calculating it and the slab apart. The run ends 60 fs after the last atom had 1 eV or was on its way out, or at a limit of time or steps. It goes on for up to 510 fs after the hardest collision while a halogen, or a projectile heavier than He, is driven in and most of the energy is potential, since it may then rebound. If a bond has changed, an atom other than H is over 2 Å from its place, or the slab has gained or lost an atom, it's then relaxed with its back held, which is a sudden quench. Any fall to another spin state that VASP made by itself, between trials, counts in the total's error.", "surface": "The slab was cut from the bulk crystal, with 7 atomic layers and an H-capped back. The lowest 2 layers and their H are held. This is the flat monohydride, whereas a wafer that was last cleaned in HF is rougher and richer in H. For this impact it was repeated sideways, to 2 times the area and thickened by 2.7 Å of its crystal. The cell is Si₁₄₄H₄₈, over 236 Å², and 13.1 Å thick. Here only 64 atoms count as its back, and the rest are free.", "known_errors": "This is one trajectory, and no yield or mean. The first collision changes smoothly with the aim and the energy, but what leaves and what damage stays can change wholly with a shift of a few tenths of an Å, as a real surface's vibrations would bring. The surface is undamaged, where one under a plasma is soon disordered. The electrons stay in their ground state, so an ion's neutralisation energy and any heating of the electrons are left out. Along the part of its path that lies no more than 1 Å outside the slab, Lindhard and Scharff's formula puts the projectile's loss to them at 1.2 eV (5% of its energy), which is only a rough guide for so slow an atom. The usual cells' sizes and frictions were tested with the learned potential NEP89 and a ZBL repulsion, on 780 impacts of Ar at 25 to 75 eV on 13 surfaces, against cells of about 800 to 1,500 atoms, which for the amorphous ones were wider but no deeper. The projectile's fate was the same in 97%, and the energy that it kept differed by a mean 0.4% of the impact's. Where either cell lost an atom off its top, both lost as many in about 70%. The counts of broken bonds differed by 28% of their mean. This sort of impact hasn't been checked against measurements.", "depths": "Depths count down from the host's top, which is the highest atom of its own elements in the slab at rest, outside any loose molecule, and are negative above that. Bonds are judged by distance.", "first_atoms_near_the_line_of_flight_in_r²SCAN": [{"atom": "H", "depth_Å": -1.39, "off_the_line_by_Å": 0.58, "bonded_to": "1 Si", "its_shortest_bond_Å": 1.49, "Bader_charge_e": -0.62}, {"atom": "Si", "depth_Å": 0.01, "off_the_line_by_Å": 0.1, "bonded_to": "3 Si and 1 H", "its_shortest_bond_Å": 1.49, "Bader_charge_e": 0.57}, {"atom": "Si", "depth_Å": 1.22, "off_the_line_by_Å": 1.94, "bonded_to": "4 Si", "its_shortest_bond_Å": 2.35}, {"atom": "Si", "depth_Å": 4.03, "off_the_line_by_Å": 1.17, "bonded_to": "4 Si", "its_shortest_bond_Å": 2.33}], "outcome_in_r²SCAN": "The Kr is reflected, and keeps 2.87 eV (11.5% of its energy). Nothing else leaves within 471 fs. Once relaxed, atoms of the slab that have moved by over 1 Å: 1 Si and 1 H (the deepest began level with the host's top). The furthest move is 8.82 Å. Bonds between its remaining atoms that are broken: 4 Si–Si. New ones: 4 Si–Si and 1 Si–H (1.61 to 2.71 Å).", "the_trajectory_in_r²SCAN": {"fs": 471, "steps": 397, "the_projectile's_greatest_depth_Å": 1.7, "its_closest_approaches_Å": {"H": 1.85, "Si": 1.82}, "falls_to_a_lower_electronic_state": ["0.29 eV at 97 fs, of which 0.19 went back into motion", "0.01 eV at 291 fs"], "what_came_clear": [{"what": "Kr", "through": "the top", "clear_after_fs": 410, "kinetic_energy_far_away_eV": 2.87, "degrees_from_the_normal": 15, "turned_by_degrees": 165, "cost_of_the_rest_of_its_way_when_taken_out_eV": 0.03}], "greatest_kinetic_energy_of_one_of_the_slab's_atoms_eV": {"Si": {"in_the_trajectory": 9.4, "from_a_head-on_collision_of_two_free_atoms": 18.8}, "H": {"in_the_trajectory": 1.94, "from_a_head-on_collision_of_two_free_atoms": 1.17}}, "where_the_energy_is_at_the_end_eV": {"the_motion_of_all_that_left": 2.87, "the_motion_of_all_that_stayed": 5.23, "potential_energy": 11.93, "taken_up_by_friction": 4.72, "lost_in_changes_of_electronic_state": 0.1, "lost_by_the_total's_error": 0.15}, "some_steps": {"columns": ["fs", "the projectile's depth, Å", "its kinetic energy, eV", "its nearest atom, Å", "the slab's kinetic energy, eV", "the potential energy, eV"], "rows": [[1.3, -4.45, 25.0, "H 3.11", 0.0, 0.0], [9.8, -3.8, 24.88, "H 2.50", 0.0, 0.11], [18.5, -3.15, 24.05, "H 2.04", 0.12, 0.83], [26.9, -2.53, 21.96, "H 2.20", 1.07, 1.95], [36.6, -1.87, 19.08, "Si 2.06", 0.91, 4.98], [46.7, -1.27, 11.03, "Si 1.83", 5.24, 8.72], [48.9, -1.16, 9.22, "Si 1.86", 6.95, 8.81], [66.6, -0.54, 3.63, "Si 2.61", 12.81, 8.53], [148.0, 1.27, 1.14, "Si 2.91", 3.3, 20.14], [268.8, 1.01, 1.59, "Si 2.49", 6.14, 15.49], [322.9, -0.21, 2.65, "H 2.38", 5.18, 14.62], [395.4, -2.0, 2.89, "H 3.43", 4.38, 13.99], [435.9, null, null, null, 4.72, 13.11]]}}, "the_hardest_collision": {"about": "The step with the greatest force on the projectile, before anything had left. Its potential energy counts from the slab at rest and the projectile far away, and is a single point in each method on r²SCAN's structures. ", "fs": 46.7, "depth_Å": -1.27, "nearest_atom": "Si", "distance_Å": 1.83, "r²SCAN_force_eV_per_Å": 17.9, "the_projectile's_kinetic_energy_eV": 11.03, "potential_energy_eV": {"r²SCAN": 8.73, "r²SCAN+rVV10": 8.54, "PBEsol": 8.04, "RPBE": 9.17}, "the_methods'_spread": "1.13 eV, which is 5% of the impact's energy"}, "afterwards": {"about": "The slab was relaxed in r²SCAN to forces of 0.06 eV/Å, which can leave a few tenths of an eV of strain. The lasting energy is that of this slab, and of each atom or group that was taken out, relaxed and at rest, over the untouched slab's and the free projectile's. The other methods' are single points on r²SCAN's structures. One k-point couples the damage to its periodic images, so each method's value includes +0.61 eV, by which a shifted 2×2 mesh changes r²SCAN's on the same structures.", "lasting_energy_eV (negative is downhill)": {"r²SCAN": 8.0, "r²SCAN+rVV10": 7.89, "PBEsol": 6.89, "RPBE": 7.54}, "methods_on_its_sign": "they agree", "starting_places_with_no_like_atom_within_1_Å": "1 Si and 1 H", "net_moment_before_and_after_μB": [0.0, 2.0], "the_furthest_moves_of_over_1_Å": ["H from -0.47 0.34 1.39 to -4.44 2.50 -6.19", "Si from -0.09 -0.03 -0.01 to -3.46 1.25 -5.55"]}, "starting_structure": {"about": "36 atoms at and beneath the first contact, relaxed in r²SCAN. All places are in Cartesian Å, with x and y from the aim, and z from the host's top. The line of flight crosses x = y = 0 at z = -0.01.", "cell": [[10.872, 10.872, 0.0], [-10.872, 10.872, 0.0], [0.0, 0.0, 27.1]], "r²SCAN_gap_on_these_k-points_eV": 1.33, "atoms": ["H -0.47 0.34 1.39", "H 1.98 -2.11 1.40", "H 2.25 3.06 1.39", "H -3.19 -2.38 1.39", "H 4.70 0.61 1.40", "H -3.45 3.32 1.40", "H -0.73 -4.83 1.40", "Si 1.61 -1.74 0.00", "Si 4.33 0.98 0.00", "Si -1.11 -4.45 0.00", "Si -3.83 3.70 0.00", "Si -0.09 -0.03 -0.01", "Si 2.62 2.68 -0.01", "Si -2.81 -2.75 -0.01", "Si 3.40 -0.81 -1.21", "Si 0.68 -3.53 -1.21", "Si -2.04 4.63 -1.21", "Si -4.75 1.91 -1.21", "Si 0.84 1.75 -1.22", "Si -1.88 -0.96 -1.22", "Si 3.55 4.47 -1.22", "Si -4.60 -3.68 -1.22", "Si -0.60 3.19 -2.45", "Si -3.32 0.47 -2.45", "Si 4.83 -2.24 -2.45", "Si 2.11 -4.96 -2.45", "Si 2.12 0.47 -2.71", "Si -0.60 -2.25 -2.71", "Si -1.96 1.83 -3.84", "Si 0.76 4.55 -3.84", "Si -4.68 -0.89 -3.84", "Si 0.76 -0.89 -4.03", "Si 3.48 1.83 -4.03", "Si -1.95 -3.61 -4.03", "Si -0.63 0.50 -5.29", "Si 2.15 -2.28 -5.30"]}, "run_times": ["r²SCAN relaxation in VASP (192 atoms): 1,666 s on 32 vCPUs (AMD EPYC).", "single points of a free atom or molecule in VASP, in several spin states (r²SCAN) (1 atoms): 33 s on 16 vCPUs (AMD EPYC).", "a leg of a r²SCAN trajectory in VASP, 10 runs (193 atoms): 4,431 to 7,681 s each on 32 vCPUs (AMD EPYC, Intel Xeon).", "r²SCAN relaxation in VASP, after an impact (192 atoms): 4,137 s on 32 vCPUs (AMD EPYC).", "single points in VASP (r²SCAN, r²SCAN+rVV10, PBEsol, RPBE), 3 runs (192 to 193 atoms): 317 to 802 s each on 32 vCPUs (AMD EPYC, Intel Xeon).", "single points of a free atom or molecule in VASP, in several spin states (r²SCAN, r²SCAN+rVV10, PBEsol, RPBE) (1 atoms): 46 s on 16 vCPUs (AMD EPYC).", "single point in VASP (r²SCAN), 2 runs (192 atoms): 576 to 2,613 s each on 32 vCPUs (AMD EPYC, Intel Xeon).", "r²SCAN single point in VASP, with Bader's charges by critic2 (192 atoms): 299 s on 32 vCPUs (Intel Xeon)."]}